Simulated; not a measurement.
{"material": "amorphous Si₇₆Al₂₄ oxide", "family": "silicate, aluminate and oxynitride glasses", "design": {"Al": 24, "Mg": 0, "Sr": 0, "La": 0, "Y": 0, "Sc": 0, "Ta": 0, "Ti": 0, "nitrogen": 0}, "nominal_atomic_percent": {"Si": 26.39, "Al": 8.33, "O": 65.28}, "method": "One small cell of this glass, which a learned potential quenched from the melt. r²SCAN in the DFT code relaxed the atoms without spin, in a cell whose volume the potential had set, and HSE06 was run on the result. A gap lies between a cell's highest filled and lowest empty levels at Γ, so tail and defect states count. The formation energy is from the elements' crystals and O₂ and N₂ molecules, with no correction. The quench is many orders of magnitude faster than any real melt's, and the glass has no hydrogen or pores, so a deposited film may be denser or lighter. This composition may crystallise or unmix when it is really melted.", "check_against_measurements": "None of these values has been checked against measurements.", "atoms_in_the_cell": {"Al": 6, "O": 51, "Si": 21}, "shows_crystalline_order": false, "formation_energy_ev_per_atom": -2.928, "r2scan_gap_ev": 4.979, "hse06_gap_ev": 6.089, "relaxation": {"converged": true, "steps": 5, "energy_change_ev": -0.074, "largest_force_left_ev_per_angstrom": 0.025}, "structure_from_the_learned_potential": {"cubic_cell_side_angstrom": 10.491, "positions_angstrom": {"Al": [[5.001, 0.439, 1.444], [2.566, 5.845, 5.977], [6.258, 8.417, 0.099], [4.989, 9.805, 8.73], [1.635, 10.433, 2.201], [6.012, 6.491, 8.069]], "O": [[9.339, 3.387, 2.109], [8.661, 9.239, 3.029], [1.227, 7.393, 10.023], [0.136, 1.709, 7.802], [4.548, 5.172, 2.039], [4.976, 2.207, 1.521], [2.157, 5.899, 7.915], [1.652, 1.873, 5.593], [9.88, 7.818, 4.881], [7.788, 9.129, 0.488], [8.543, 0.962, 1.545], [8.933, 3.694, 8.168], [7.125, 2.426, 6.552], [8.147, 1.319, 8.708], [5.731, 6.81, 3.744], [2.61, 3.533, 1.856], [9.228, 5.287, 3.924], [2.045, 9.02, 1.276], [4.71, 5.399, 8.384], [7.648, 3.065, 4.075], [2.159, 6.305, 1.826], [0.299, 7.886, 7.471], [6.301, 10.479, 7.463], [6.165, 6.511, 6.355], [5.694, 8.133, 8.848], [7.548, 5.943, 8.64], [3.023, 4.214, 5.828], [1.004, 5.909, 5.274], [8.336, 8.994, 6.619], [3.695, 2.486, 3.977], [7.166, 5.038, 2.372], [9.958, 2.401, 10.274], [3.255, 0.699, 2.163], [5.967, 7.085, 1.109], [6.316, 10.268, 2.35], [3.713, 7.056, 5.52], [3.673, 0.418, 8.476], [9.531, 1.911, 5.424], [10.176, 5.748, 8.871], [0.789, 9.658, 3.551], [9.12, 5.765, 6.486], [7.385, 0.435, 5.056], [0.64, 1.306, 1.825], [3.105, 3.231, 8.541], [4.116, 1.958, 6.458], [0.202, 10.145, 6.169], [5.556, 2.171, 8.665], [2.946, 5.1, 10.299], [5.163, 9.898, 0.005], [10.487, 7.569, 2.099], [5.793, 8.844, 5.451]], "Si": [[3.08, 5.037, 1.407], [5.886, 6.05, 2.319], [6.81, 1.579, 7.871], [6.972, 9.728, 6.062], [8.333, 4.184, 3.095], [10.11, 8.615, 3.288], [9.776, 2.0, 1.354], [0.3, 1.29, 6.237], [9.935, 6.034, 5.138], [9.462, 2.308, 8.766], [7.83, 10.028, 1.839], [8.861, 5.291, 8.042], [1.375, 7.579, 1.162], [3.08, 2.677, 5.441], [3.613, 2.352, 2.378], [9.933, 8.757, 6.382], [3.295, 4.845, 8.774], [4.014, 1.951, 8.074], [5.303, 7.259, 5.247], [0.842, 6.798, 8.593], [7.926, 1.975, 5.21]]}}, "structure_relaxed_by_dft": {"cubic_cell_side_angstrom": 10.491, "positions_angstrom": {"Al": [[5.024, 0.456, 1.466], [2.577, 5.849, 5.964], [6.276, 8.41, 0.107], [4.998, 9.816, 8.756], [1.646, 10.427, 2.186], [6.023, 6.495, 8.033]], "O": [[9.341, 3.382, 2.112], [8.66, 9.239, 3.044], [1.204, 7.377, 10.028], [0.138, 1.706, 7.822], [4.535, 5.166, 2.11], [5.019, 2.217, 1.574], [2.152, 5.907, 7.913], [1.638, 1.852, 5.614], [9.888, 7.818, 4.884], [7.805, 9.109, 0.512], [8.521, 0.957, 1.557], [8.92, 3.684, 8.133], [7.101, 2.45, 6.537], [8.14, 1.33, 8.707], [5.749, 6.849, 3.727], [2.63, 3.524, 1.806], [9.237, 5.27, 3.925], [2.06, 8.997, 1.275], [4.697, 5.407, 8.266], [7.641, 3.056, 4.062], [2.151, 6.282, 1.814], [0.28, 7.876, 7.474], [6.301, 0.005, 7.462], [6.226, 6.536, 6.325], [5.693, 8.136, 8.841], [7.539, 5.928, 8.645], [2.989, 4.205, 5.853], [1.008, 5.911, 5.266], [8.311, 8.956, 6.619], [3.649, 2.497, 3.973], [7.164, 5.038, 2.379], [9.929, 2.415, 10.281], [3.259, 0.714, 2.147], [5.945, 7.055, 1.077], [6.31, 10.242, 2.377], [3.747, 7.044, 5.528], [3.673, 0.427, 8.492], [9.526, 1.941, 5.447], [10.162, 5.731, 8.868], [0.794, 9.67, 3.54], [9.112, 5.766, 6.48], [7.42, 0.436, 5.074], [0.624, 1.285, 1.804], [3.113, 3.232, 8.556], [4.101, 1.957, 6.465], [0.149, 10.148, 6.192], [5.551, 2.179, 8.664], [3.058, 5.143, 10.287], [5.204, 9.92, 0.015], [10.489, 7.583, 2.104], [5.776, 8.866, 5.451]], "Si": [[3.099, 5.035, 1.4], [5.882, 6.053, 2.318], [6.808, 1.599, 7.862], [6.965, 9.731, 6.061], [8.331, 4.18, 3.088], [10.118, 8.63, 3.288], [9.756, 1.986, 1.357], [0.278, 1.291, 6.256], [9.941, 6.029, 5.134], [9.456, 2.308, 8.772], [7.818, 10.013, 1.852], [8.848, 5.288, 8.031], [1.373, 7.564, 1.171], [3.057, 2.672, 5.453], [3.627, 2.361, 2.372], [9.91, 8.743, 6.387], [3.319, 4.848, 8.752], [4.015, 1.954, 8.078], [5.329, 7.263, 5.234], [0.83, 6.778, 8.597], [7.926, 1.985, 5.217]]}}, "run_times": ["a learned potential's quench at 7 K/ps in LAMMPS, 4 melts to a run, 4 runs (398 to 403 atoms): 3,784 to 4,998 s each on 4 vCPUs (AMD EPYC).", "a learned potential's quench of 6 small cells in LAMMPS (78 atoms): 248 s on 4 vCPUs (AMD EPYC).", "r²SCAN relaxation, 6 runs (78 to 83 atoms): 22 to 67 s each on 16 vCPUs (AMD EPYC, Intel Xeon).", "r²SCAN single point, 6 runs (78 to 83 atoms): 5 to 18 s each on 16 vCPUs (AMD EPYC, Intel Xeon).", "HSE06 single point, 6 runs (78 to 83 atoms): 11 to 22 s each on 16 vCPUs (AMD EPYC, Intel Xeon)."]}